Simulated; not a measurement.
{"title": "F dissolved in HfB₂, between its sites and at its vacancies", "series": ["F in conducting borides, oxides and phosphides, at vacancies", "F in conducting borides, oxides and phosphides, between the sites", "Light impurities in HfB₂, at B vacancies", "Light impurities in HfB₂, at Hf vacancies", "Light impurities in HfB₂, between the sites"], "method": "Plane-wave PAW DFT in VASP 6.6.1, in a neutral periodic cell of the ideal crystal, of fixed size, with no spin–orbit coupling. The supercells have no spin, though PBEsol tested the guest's main structures for a moment. The learned potentials PET-OMat-S 1.0 and PET-MAD-S 1.6 proposed structures and shaped the optimiser's steps, and give none of the values. r²SCAN relaxed them with quicker settings: a coarse 2×2×2 k-mesh, a smearing of 0.2 eV, a cutoff of 400 eV, and softer PAW datasets, some with fewer semicore shells. Those also gave the guest's force constants, by central differences with the host held still. Its final energies are single points at 500 eV, with the recommended or harder datasets, on a 5×5×4 mesh in the coarse mesh's density (Harris's energy), extrapolated from a smearing of 0.1 eV to none. For those each structure was given any symmetry that it had within 0.1 Å, and stretched to those datasets' lattice, which was relaxed at 800 eV. r²SCAN+rVV10, PBEsol and RPBE gave single points at those structures on the coarse mesh, stretched to each one's own lattice (for r²SCAN+rVV10 only to first order, by the pressure), and take r²SCAN's correction for the mesh and its force constants. Each relaxed its own gases and elements.", "search": "Each potential relaxed the guest from starts all over the crystal and within 2.8 Å of each vacancy, and shook the lowest forms. Forms with a neighbour of another element in the vacancy, and the guest at that neighbour's site, were also sought. r²SCAN screened the unlike low ones by single points, and relaxed the likeliest. A lower form can be missed, and the guest meets no other defect or guest. Twenty random cases were searched again, harder and from another seed but with the same potentials. They gave no lower interstitial, and one trap that was 0.04 eV lower. ", "definitions": "A solution energy is that of putting one guest atom in the crystal, in the lowest form found, and is positive where that costs energy. It's static unless it has the zero-point energies, of the guest and the gas alone. At a vacancy the guest may take the empty site or lie beside it, and the removed atom joins its own pure element (α-rhombohedral B; hexagonal close-packed Hf), so those energies are lower in a crystal that is poor in that element, and the sites are not for one equilibrium. A binding energy is that gained when an interstitial guest meets a vacancy that is already there. A solubility is the guests per host atom in equilibrium with 1 bar of each named gas, for an ideal gas and guests that don't meet. Above about −2 it only says how far the guest's activity must fall for the solution to be dilute, and any compound that the guest forms with the host would cap it. Values at a temperature count the guest's own harmonic vibrations and its equivalent places, but not the host's vibrations, expansion, melting or changes of phase, which can be worth a decade or two. A relaxation volume is the defect's swelling of the crystal at a fixed shape: the rise in the cell's pressure times its volume, over the bulk modulus for an even scaling of the perfect crystal. A free crystal's can differ much where the crystal is anisotropic or its atoms shift under pressure, and a small one even in sign. The strain energy is roughly what the even swelling would release, and hasn't been taken off.", "known_errors": "We found no sound measurement for this sort of guest and host, so these values are unchecked. In tests, a still finer mesh moved solution and binding energies by up to 0.07 eV (6%) in eight cases, harder datasets at 600 eV by up to 0.04 eV (1%) in six, and a self-consistent density moved five solution energies by up to 0.03 eV (1%). Seventeen metals' vacancies were within 3% of a second program's. The fine mesh's own correction can be 0.6 eV (20 to 60%), so the other methods, which borrow it, aren't wholly independent. The cell's size wasn't tested. Relaxation volumes come from the coarse mesh, and were up to 12% off for five interstitials, and probably about 20% for copper's vacancy, though one doubtful test gave 50%.", "host": {"name": "HfB₂", "structure": "AlB₂ type", "space_group": "P6/mmm (191)", "r²SCAN lattice constants, Å": [3.136, 3.136, 3.481], "r²SCAN bulk modulus, under a uniform stretch with no relaxation, GPa": 262, "supercell": "192 sites, about 13 Å or more from their images", "formation energy, eV per atom": {"r²SCAN": -1.09, "r²SCAN+rVV10": -1.11, "PBEsol": -1.08, "RPBE": -0.98}, "r²SCAN mean Bader charges, e": {"Hf": 1.64, "B": -0.82}}, "forms": {"as an interstitial": {"solution energy, eV": {"from F₂ gas": {"static": {"r²SCAN": 3.08, "r²SCAN+rVV10": 3.0, "PBEsol": 3.3, "RPBE": 3.61}, "with zero-point energies": {"r²SCAN": 3.15, "r²SCAN+rVV10": 3.07, "PBEsol": 3.36, "RPBE": 3.67}}, "from HF, leaving H₂": {"static": {"r²SCAN": 5.91, "r²SCAN+rVV10": 5.82, "PBEsol": 6.1, "RPBE": 6.3}, "with zero-point energies": {"r²SCAN": 5.89, "r²SCAN+rVV10": 5.81, "PBEsol": 6.08, "RPBE": 6.29}}}, "agreement": "r²SCAN, r²SCAN+rVV10, PBEsol and RPBE put the static solution energy from F₂ gas from 3.00 to 3.61 eV, a spread of 20% of r²SCAN's value.", "log₁₀ of the solubility in this form": {"under F₂": {"100 °C": {"r²SCAN": -47.2, "r²SCAN+rVV10": -46.1, "PBEsol": -50.1, "RPBE": -54.3}, "400 °C": {"r²SCAN": -28.3, "r²SCAN+rVV10": -27.7, "PBEsol": -29.9, "RPBE": -32.3}, "800 °C": {"r²SCAN": -19.6, "r²SCAN+rVV10": -19.2, "PBEsol": -20.6, "RPBE": -22.0}}, "under HF and H₂": {"100 °C": {"r²SCAN": -84.6, "r²SCAN+rVV10": -83.4, "PBEsol": -87.2, "RPBE": -90.0}, "400 °C": {"r²SCAN": -49.2, "r²SCAN+rVV10": -48.6, "PBEsol": -50.7, "RPBE": -52.2}, "800 °C": {"r²SCAN": -32.8, "r²SCAN+rVV10": -32.4, "PBEsol": -33.7, "RPBE": -34.7}}}, "r²SCAN's lowest form": {"form": "The guest lies 1.74 Å from the nearest site, which is one of B.", "guest's nearest atoms' distances, Å": {"Hf": [1.98, 1.98, 1.98], "B": [2.02, 2.02, 2.56, 2.56, 2.56, 2.56, 2.56, 2.56]}, "guest's Bader charge, e": -0.84, "guest's Bader volume, Å³": 6.8, "quanta of the guest's vibrations, meV": [39, 78, 78], "relaxation volume, Å³": 12.4, "strain energy of the fixed cell, eV": 0.07, "atoms around the guest (x y z from it, Å)": "Hf 0.00 -1.98 0.00; Hf 1.72 0.99 0.00; Hf -1.72 0.99 0.00; B 0.00 0.00 -2.02; B 0.00 0.00 2.02; B 0.00 1.82 -1.80; B -1.58 -0.91 -1.80; B 1.58 -0.91 -1.80; B 0.00 1.82 1.80; B -1.58 -0.91 1.80; B 1.58 -0.91 1.80"}}, "at the B vacancy": {"lone vacancy's formation energy, eV": {"r²SCAN": 2.89, "r²SCAN+rVV10": 2.96, "PBEsol": 3.05, "RPBE": 2.72}, "solution energy, with the making of the vacancy, eV": {"from F₂ gas": {"static": {"r²SCAN": 2.73, "r²SCAN+rVV10": 2.71, "PBEsol": 3.1, "RPBE": 3.21}, "with zero-point energies": {"r²SCAN": 2.79, "r²SCAN+rVV10": 2.77, "PBEsol": 3.16, "RPBE": 3.27}}, "from HF, leaving H₂": {"static": {"r²SCAN": 5.55, "r²SCAN+rVV10": 5.53, "PBEsol": 5.9, "RPBE": 5.91}, "with zero-point energies": {"r²SCAN": 5.53, "r²SCAN+rVV10": 5.51, "PBEsol": 5.88, "RPBE": 5.89}}}, "binding energy, eV": {"static": {"r²SCAN": 3.24, "r²SCAN+rVV10": 3.25, "PBEsol": 3.25, "RPBE": 3.12}, "with zero-point energies": {"r²SCAN": 3.25, "r²SCAN+rVV10": 3.26, "PBEsol": 3.25, "RPBE": 3.12}}, "agreement": "r²SCAN, r²SCAN+rVV10, PBEsol and RPBE put the static binding energy from 3.12 to 3.25 eV, a spread of 4% of r²SCAN's value.", "log₁₀ of the vacancies per host atom that would trap half of the guests": {"100 °C": {"r²SCAN": -44.3, "r²SCAN+rVV10": -44.5, "PBEsol": -44.4, "RPBE": -42.6}, "400 °C": {"r²SCAN": -24.8, "r²SCAN+rVV10": -24.9, "PBEsol": -24.8, "RPBE": -23.8}, "800 °C": {"r²SCAN": -15.7, "r²SCAN+rVV10": -15.8, "PBEsol": -15.7, "RPBE": -15.1}}, "in r²SCAN": {"form": "The guest lies 1.11 Å from the nearest site, which is one of B. Site with no atom of its own within 0.7 Å: B (1.1 Å from the guest).", "guest's nearest atoms' distances, Å": {"Hf": [2.01, 2.01, 2.01], "B": [2.34, 2.34, 2.34, 2.49]}, "guest's Bader charge, e": -0.82, "guest's Bader volume, Å³": 7.5, "quanta of the guest's vibrations, meV": [46, 71, 71], "relaxation volume, Å³": 9.3, "strain energy of the fixed cell, eV": 0.04, "atoms around the guest (x y z from it, Å)": "Hf 1.65 0.95 0.64; Hf 0.00 -1.91 0.64; Hf -1.65 0.95 0.64; B -1.73 -1.00 -1.23; B 0.00 1.99 -1.23; B 1.73 -1.00 -1.23; B 0.00 0.00 2.49; B -1.56 -0.90 2.36; B 0.00 1.80 2.36; B 1.56 -0.90 2.36; Hf 1.56 0.90 -2.81; Hf 0.00 -1.80 -2.81; Hf -1.56 0.90 -2.81; B -1.59 -2.72 -1.12; B 1.56 2.74 -1.12; B -3.16 -0.02 -1.12; B -1.56 2.74 -1.12; B 3.16 -0.02 -1.12; B 1.59 -2.72 -1.12"}}, "at the Hf vacancy": {"lone vacancy's formation energy, eV": {"r²SCAN": 4.68, "r²SCAN+rVV10": 4.87, "PBEsol": 5.1, "RPBE": 4.36}, "solution energy, with the making of the vacancy, eV": {"from F₂ gas": {"static": {"r²SCAN": 4.74, "r²SCAN+rVV10": 4.8, "PBEsol": 5.17, "RPBE": 4.84}, "with zero-point energies": {"r²SCAN": 4.76, "r²SCAN+rVV10": 4.82, "PBEsol": 5.19, "RPBE": 4.87}}, "from HF, leaving H₂": {"static": {"r²SCAN": 7.56, "r²SCAN+rVV10": 7.62, "PBEsol": 7.97, "RPBE": 7.53}, "with zero-point energies": {"r²SCAN": 7.5, "r²SCAN+rVV10": 7.56, "PBEsol": 7.91, "RPBE": 7.48}}}, "binding energy, eV": {"static": {"r²SCAN": 3.02, "r²SCAN+rVV10": 3.07, "PBEsol": 3.24, "RPBE": 3.13}, "with zero-point energies": {"r²SCAN": 3.06, "r²SCAN+rVV10": 3.11, "PBEsol": 3.28, "RPBE": 3.17}}, "agreement": "r²SCAN, r²SCAN+rVV10, PBEsol and RPBE put the static binding energy from 3.02 to 3.24 eV, a spread of 7% of r²SCAN's value.", "log₁₀ of the vacancies per host atom that would trap half of the guests": {"100 °C": {"r²SCAN": -42.6, "r²SCAN+rVV10": -43.3, "PBEsol": -45.5, "RPBE": -44.0}, "400 °C": {"r²SCAN": -24.3, "r²SCAN+rVV10": -24.6, "PBEsol": -25.9, "RPBE": -25.1}, "800 °C": {"r²SCAN": -15.8, "r²SCAN+rVV10": -16.0, "PBEsol": -16.8, "RPBE": -16.3}}, "in r²SCAN": {"form": "The guest lies 1.1 Å from the nearest site, which is one of Hf. Site with no atom of its own within 0.7 Å: Hf (1.1 Å from the guest).", "guest's nearest atoms' distances, Å": {"B": [2.08, 2.08, 2.44, 2.44, 2.44, 2.44], "Hf": [2.19, 2.19]}, "guest's Bader charge, e": -0.76, "guest's Bader volume, Å³": 9.1, "quanta of the guest's vibrations, meV": [36, 38, 42], "relaxation volume, Å³": 1.5, "strain energy of the fixed cell, eV": 0.0, "atoms around the guest (x y z from it, Å)": "B -0.62 -0.36 -1.95; B -0.62 -0.36 1.95; Hf -0.57 -2.11 0.00; Hf -2.11 0.57 0.00; B -0.62 1.48 -1.84; B 0.97 -1.28 -1.84; B -0.62 1.48 1.84; B 0.97 -1.28 1.84; B -2.15 -1.24 -1.76; B -2.15 -1.24 1.76; B 0.94 2.33 -1.73; B 2.49 -0.35 -1.73; B 0.94 2.33 1.73; B 2.49 -0.35 1.73; Hf -0.60 3.24 0.00; Hf 2.51 -2.14 0.00; B 2.49 1.44 -1.74; B 2.49 1.44 1.74"}}}, "run_times": ["a perfect crystal, relaxed in r²SCAN in VASP, 4 runs (2 to 12 atoms): 81 to 417 s each on 32 vCPUs (AMD EPYC, Intel Xeon).", "a perfect crystal, relaxed in PBEsol in VASP, 3 runs (2 to 12 atoms): 150 to 209 s each on 32 vCPUs (AMD EPYC, Intel Xeon).", "a perfect crystal, relaxed in RPBE in VASP, 3 runs (2 to 12 atoms): 75 to 324 s each on 32 vCPUs (AMD EPYC, Intel Xeon).", "a perfect crystal, relaxed in r²SCAN+rVV10 in VASP, 3 runs (2 to 12 atoms): 158 to 400 s each on 32 vCPUs (AMD EPYC, Intel Xeon).", "a reference gas, relaxed in r²SCAN in VASP, with its vibrations, 3 runs (2 atoms): 197 to 355 s each on 16 vCPUs (AMD EPYC, Intel Xeon).", "a reference gas, relaxed in PBEsol in VASP, with its vibrations, 3 runs (2 atoms): 142 to 195 s each on 16 vCPUs (AMD EPYC, Intel Xeon).", "a reference gas, relaxed in RPBE in VASP, with its vibrations, 3 runs (2 atoms): 90 to 153 s each on 16 vCPUs (AMD EPYC).", "a reference gas, relaxed in r²SCAN+rVV10 in VASP, with its vibrations, 3 runs (2 atoms): 550 to 829 s each on 16 vCPUs (AMD EPYC).", "single points in r²SCAN and r²SCAN+rVV10 in VASP, with Bader charges by critic2, and r²SCAN's levels on the fine mesh, 9 runs (191 to 193 atoms): 2,492 to 7,260 s each on 32 vCPUs (AMD EPYC, Intel Xeon).", "a PBEsol single point in VASP, on the coarse mesh, 9 runs (191 to 193 atoms): 970 to 2,238 s each on 16 vCPUs (AMD EPYC, Intel Xeon).", "a RPBE single point in VASP, on the coarse mesh, 9 runs (191 to 193 atoms): 1,329 to 2,333 s each on 16 vCPUs (AMD EPYC, Intel Xeon).", "a search for forms and paths with the learned potential PET-OMat-S 1.0, which only proposes structures (193 atoms): 1,012 s on 8 vCPUs (AMD EPYC).", "a search for forms and paths with the learned potential PET-MAD-S 1.6, which only proposes structures (193 atoms): 1,633 s on 8 vCPUs (AMD EPYC).", "the choice of the next runs, with any further paths from the learned potential PET-OMat-S 1.0, 6 runs: 2 to 69 s each on 4 vCPUs (AMD EPYC).", "a r²SCAN single point in VASP, to screen a proposed structure, 18 runs (192 to 193 atoms): 1,016 to 4,437 s each on 16 vCPUs (AMD EPYC, Intel Xeon).", "a r²SCAN relaxation in VASP, with the guest's force constants, 5 runs (192 to 193 atoms): 3,943 to 12,982 s each on 32 vCPUs (AMD EPYC, Intel Xeon).", "a r²SCAN search for a saddle in VASP, with the guest's force constants and a descent to its ends, 4 runs (193 atoms): 3,302 to 15,735 s each on 32 vCPUs (AMD EPYC, Intel Xeon).", "PBEsol single points in VASP, with and without spin, 4 runs (192 to 193 atoms): 2,083 to 3,494 s each on 16 vCPUs (AMD EPYC).", "a search for single sites' forms with the learned potential PET-MAD-S 1.6, which only proposes structures, 2 runs (191 atoms): 711 to 998 s each on 4 vCPUs (AMD EPYC, Intel Xeon).", "a search for single sites' forms with the learned potential PET-OMat-S 1.0, which only proposes structures, 2 runs (191 atoms): 763 to 863 s each on 4 vCPUs (AMD EPYC).", "a r²SCAN relaxation in VASP, 2 runs (191 atoms): 2,466 to 2,544 s each on 32 vCPUs (AMD EPYC).", "a search for the guest's forms at a vacancy with the learned potential PET-OMat-S 1.0, which only proposes structures, 4 runs (192 atoms): 296 to 450 s each on 8 vCPUs (AMD EPYC).", "a search for the guest's forms at a vacancy with the learned potential PET-MAD-S 1.6, which only proposes structures, 2 runs (192 atoms): 445 to 578 s each on 8 vCPUs (AMD EPYC)."]}